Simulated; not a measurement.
{"property": "energy of slip along a plane", "host": "Sn", "host_structure": "β-phase", "slip": "slip by [0 0 1] on (0 1 0)", "series": ["The slip by [0 0 1] on (0 1 0) in β-phase crystals", "Slip in β-phase Sn"], "definition": "It's the generalised stacking-fault energy: the excess over the perfect crystal, for each unit of area, as the crystal above a plane slips on that below. Its highest value is the unstable fault energy, and isn't a dislocation's Peierls barrier. On the straight path the atoms and the cell relax only along the normal. Its second half mirrors its first. No atom relaxes along the vector, and the plane keeps its smallest cell, so a lower route may exist. This slip was chosen for its wide gap and short vector, and needn't be one that the crystal uses.", "method": "r²SCAN, with plane waves and PAW, in a leaning periodic cell of 14 atoms with no vacuum, and one slip plane in its 21 Å. The learned potential PET-MAD mapped 121 shifts, up to 1.1 Å to either side of the straight path. It found no route over 4% lower, and r²SCAN's top fell by under 2% when it was shaken and freed sideways. The plane waves faded out smoothly about a cutoff of 300 eV, with Gaussian smearing of 0.2 eV, and energies are taken to zero width. It was relaxed on 14×8×4 (generalised) k-points, and its energy is on 27×15×4 (generalised). The DFT code's search for lower electronic states ran on each final structure, and included magnetic ones. PBEsol, RPBE and LDA repeated the highest points as single points on r²SCAN's structures, at 300, 300 and 300 eV. The structures were scaled by 0.991 for PBEsol, 1.020 for RPBE and 0.983 for LDA, which brings the pure host to that functional's own volume. There is no spin–orbit coupling, and no vibration or temperature. Neighbours are listed out to 3.72 Å, or to 1.22 times the nearest one's distance if that is more.", "known_errors": "The energy of slip hasn't been checked against measurements. Cells half as long again moved six curves' tops by 0.3% on average. A search on a wider grid, with about four times the points, found no lower unbroken path for any of 20 curves drawn at random.", "geometry_r2SCAN": {"vector_in_the_printed_cells_ang": [-3.188, 0.0, 0.0], "its_length_ang": 3.188, "gap_between_the_atomic_planes_ang": 2.943}, "straight_path": {"highest_energy_mJ_per_m2": {"r2SCAN": 275, "PBEsol": 227, "RPBE": 173, "LDA": 244}, "its_share_of_the_vector": 0.5, "steepest_slope_r2SCAN_GPa": 2.77, "curve_r2SCAN": {"share_of_the_vector": [0.083, 0.167, 0.25, 0.333, 0.417, 0.5], "energy_mJ_per_m2": [18.6, 68.2, 137, 207, 257, 275], "restoring_stress_GPa": [1.3, 2.29, 2.69, 2.28, 1.28, 0.0], "expansion_along_the_normal_ang": [0.0, 0.02, 0.05, 0.12, 0.13], "shortest_distance_across_the_plane_ang": ["Sn–Sn 3.02", "Sn–Sn 3.01", "Sn–Sn 3.02", "Sn–Sn 3.04", "Sn–Sn 3.08", "Sn–Sn 3.13"]}, "at_the_highest_point_r2SCAN": {"on_the_coarser_mesh_mJ_per_m2": 258, "nearest_inequivalent_atoms": [{"element": "Sn", "height_ang": -4.48, "neighbours_ang": "3 Sn at 3.049, 1 Sn at 3.078, 2 Sn at 3.188", "bader_charge_e": 0.0}, {"element": "Sn", "height_ang": -1.51, "neighbours_ang": "2 Sn at 3.049, 1 Sn at 3.078, 1 Sn at 3.126, 2 Sn at 3.188", "bader_charge_e": 0.0}], "cell_ang": [[3.188, 0.0, 0.0], [0.0, 5.885, 0.0], [0.0, -2.943, 20.73]], "atoms_ang": ["Sn 1.594 2.943 1.392", "Sn 2.391 0.000 1.392", "Sn 0.000 0.000 4.334", "Sn 0.797 2.943 4.334", "Sn 1.594 2.943 7.307", "Sn 2.391 0.000 7.307", "Sn 1.594 0.000 10.329", "Sn 2.391 2.943 10.329", "Sn 0.000 2.943 13.303", "Sn 0.797 0.000 13.303", "Sn 1.594 0.000 16.245", "Sn 2.391 2.943 16.245", "Sn 0.000 2.943 19.183", "Sn 0.797 0.000 19.183"]}}, "perfect_crystal_r2SCAN": {"space_group": "I4_1/amd (141)", "unstrained_cell_to_which_the_indices_refer": {"a_ang": 5.885, "b_ang": 5.885, "c_ang": 3.188, "alpha": 90.0, "beta": 90.0, "gamma": 90.0}, "bulk_modulus_at_fixed_shape_and_sites_GPa": 54, "atoms": [{"element": "Sn", "neighbours_ang": "4 Sn at 3.049, 2 Sn at 3.188", "bader_charge_e": 0.0}]}, "run_times": ["r²SCAN relaxation of the perfect crystal, in the DFT code (2 atoms): 27 s on 8 vCPUs (AMD EPYC).", "a search of paths of slip on the learned potential PET-MAD (8 atoms): 17 s on 16 vCPUs (AMD EPYC).", "r²SCAN single points of the perfect crystal, in the DFT code (14 atoms): 300 s on 8 vCPUs (Intel Xeon).", "r²SCAN relaxations and single points along a slip, in the DFT code, 2 runs (14 atoms): 477 to 574 s each on 16 vCPUs (AMD EPYC, Intel Xeon).", "PBEsol search for the perfect crystal's volume, in the DFT code (2 atoms): 20 s on 8 vCPUs (Intel Xeon).", "PBEsol single points on r²SCAN's structures, in the DFT code (14 atoms): 144 s on 16 vCPUs (Intel Xeon).", "RPBE search for the perfect crystal's volume, in the DFT code (2 atoms): 32 s on 8 vCPUs (Intel Xeon).", "RPBE single points on r²SCAN's structures, in the DFT code (14 atoms): 245 s on 16 vCPUs (Intel Xeon).", "LDA search for the perfect crystal's volume, in the DFT code (2 atoms): 20 s on 8 vCPUs (Intel Xeon).", "LDA single points on r²SCAN's structures, in the DFT code (14 atoms): 186 s on 16 vCPUs (Intel Xeon)."]}